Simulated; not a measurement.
{"series": "Local modes of an interstitial H paired with another defect, in zinc-blende ZnS", "what_changes": "the partner, with the pair's charge", "about": "These values are gathered from the members' own records, and the series may have further members that aren't given here. A pair of members is compared in the methods that have both. The methods disagree on it if two put it in opposite orders, each by more than any stated margin, and it's otherwise too close to tell if one is within that margin. Signs are counted likewise. A percentage is null where the mean size is within the margin. Agreement between methods doesn't show that they're right.", "quantities": [{"quantity": "the harmonic wavenumber of the highest local vibrational mode of the defect's light atoms and their neighbours, in cm⁻¹", "methods_and_checks": ["Plane-wave PAW DFT in VASP, by finite displacements, in cells of 64 to 224 sites. Each method relaxes the defect itself, on one fixed lattice. A mode counts as local only outside the host's phonon bands, so a defect with none may still vibrate faster than one whose mode lies in a gap between them. Another method's value is for the mode that is highest in r²SCAN, though it may not be that method's own highest. It's r²SCAN's value times their ratio, which may be from a smaller cell or fewer k-points. A small v is a vacancy. For modes of H, r²SCAN passed a check against 43 measured lines, mostly stretches, in Si, Ge, III–V and II–VI compounds and oxides. Taking the anharmonic fundamental where one is given, it was 3.3% off on average and 12% at worst, and its changes between defects in one host were 15% off, with the right sign in all 61 that were over 3%. Ten of those stretches have only a harmonic value, which was 5% too high on average. With the same anharmonic shifts, HSE06 was about 4% off (mostly too high), PBEsol 6% (mostly too low) and RPBE 3%."], "members": [{"member": "v_S–H_i(+1)", "note": "In r²SCAN it lies 228% above the host's phonon bands. The light atom with the largest share is H (100%), which is nearest to Zn at 1.78 Å and Zn at 1.79 Å.", "r²SCAN": 1153.0, "HSE06": 1167.0, "PBEsol": 1140.0, "RPBE": 1160.0}, {"member": "v_S–H_i(-1)", "note": "In r²SCAN it lies 331% above the host's phonon bands. The light atom with the largest share is H (99%), which is nearest to Zn at 1.70 Å and Zn at 1.70 Å.", "r²SCAN": 1513.0, "HSE06": 1530.0, "PBEsol": 1448.0, "RPBE": 1665.0}, {"member": "v_Zn–H_i(-1)", "note": "In r²SCAN it lies 611% above the host's phonon bands. The light atom with the largest share is H (97%), which is nearest to S at 1.36 Å.", "r²SCAN": 2500.0, "HSE06": 2538.0, "PBEsol": 2344.0, "RPBE": 2434.0}, {"member": "H_i–H_i(0)", "note": "In r²SCAN it lies 1113% above the host's phonon bands. The light atom with the largest share is H (50%), which is nearest to H at 0.74 Å.", "r²SCAN": 4262.0, "HSE06": 4265.0, "PBEsol": 3935.0, "RPBE": 4172.0}, {"member": "Na_Zn–H_i(0)", "note": "In r²SCAN it lies 646% above the host's phonon bands. The light atom with the largest share is H (97%), which is nearest to S at 1.35 Å.", "r²SCAN": 2624.0, "HSE06": 2674.0, "PBEsol": 2508.0, "RPBE": 2569.0}, {"member": "Al_Zn–H_i(0)", "note": "In r²SCAN it lies 373% above the host's phonon bands. The light atom with the largest share is H (98%), which is nearest to Al at 1.64 Å.", "r²SCAN": 1663.0, "HSE06": 1651.0, "PBEsol": 1573.0, "RPBE": 1619.0}, {"member": "Cl_S–H_i(0)", "note": "In r²SCAN it lies 366% above the host's phonon bands. The light atom with the largest share is H (99%), which is nearest to Zn at 1.70 Å and Zn at 1.70 Å.", "r²SCAN": 1639.0, "HSE06": 1649.0, "PBEsol": 1568.0, "RPBE": 1618.0}, {"member": "Ag_Zn–H_i(0)", "note": "In r²SCAN it lies 565% above the host's phonon bands. The light atom with the largest share is H (97%), which is nearest to S at 1.37 Å and Ag at 2.00 Å.", "r²SCAN": 2336.0, "HSE06": 2499.0, "PBEsol": 2189.0, "RPBE": 2296.0}], "agreement": {"margin": 10.0, "all methods": {"on_each_member's_sign": {"agree": 8, "disagree": 0}, "on_each_pair's_order": {"agree": 25, "disagree": 2, "too_close_to_tell": 1}}, "HSE06 against r²SCAN": {"on_each_member's_sign": {"agree": 8, "disagree": 0}, "on_each_pair's_order": {"agree": 27, "disagree": 0, "too_close_to_tell": 1}, "mean_difference": 35.4, "mean_absolute_difference_as_percent_of_the_mean_size": 1.7, "mean_absolute_difference_in_changes_between_members_as_percent_of_their_mean_size": 5.1}, "PBEsol against r²SCAN": {"on_each_member's_sign": {"agree": 8, "disagree": 0}, "on_each_pair's_order": {"agree": 27, "disagree": 0, "too_close_to_tell": 1}, "mean_difference": -123.0, "mean_absolute_difference_as_percent_of_the_mean_size": 5.6, "mean_absolute_difference_in_changes_between_members_as_percent_of_their_mean_size": 9.5}, "RPBE against r²SCAN": {"on_each_member's_sign": {"agree": 8, "disagree": 0}, "on_each_pair's_order": {"agree": 25, "disagree": 2, "too_close_to_tell": 1}, "mean_difference": -19.6, "mean_absolute_difference_as_percent_of_the_mean_size": 2.7, "mean_absolute_difference_in_changes_between_members_as_percent_of_their_mean_size": 7.1}}}]}